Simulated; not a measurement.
{"formula": "La3Pt2Ga3", "space_group": "P-62m", "property": "plasma frequency and Fermi velocity", "method": {"name": "r²SCAN", "program": "The DFT code and BoltzTraP2 26.3.1", "known_error": "In our tests on 28 metals, its plasma frequencies missed the measured ones by 13% in the median and were mostly too high, most of all in the magnets Fe and FeSn, at 1.7 and 2.6 times the measured."}, "notes": ["BoltzTraP2 interpolated the bands from 612 irreducible k-points. The sums over the Fermi surface are at 300 K, without spin–orbit coupling. The plasma frequency is Drude's, unscreened. All electrons are taken to have one mean free path λ, which isn't calculated. Correlations that make electrons heavier are left out."], "caution": "The crystal's structure or ground state is in some doubt; see the notes after the results.", "values": {"plasma_frequency_eV": 3.74, "rms_fermi_velocity_1e5_m_per_s": 4.37, "resistivity_times_mean_free_path_1e-16_ohm_m2": 16.2, "lowest_plasma_frequency_eV": 3.03, "highest_plasma_frequency_eV": 4.84, "resistivity_times_mean_free_path_along_best_axis_1e-16_ohm_m2": 9.57, "resistivity_times_mean_free_path_along_worst_axis_1e-16_ohm_m2": 24.8}, "structure": {"cell": {"a": 7.471, "c": 3.986}, "sites": [["La", "3f", 0.4029, 0, 0], ["Pt", "2d", "1/3", "2/3", 0.5], ["Ga", "3g", 0.7765, 0, 0.5]], "relaxed_in": "r²SCAN", "starting_structure": "a guess, made by putting other elements into a known structure and scaling its cell"}, "ground_state": {"method": "r²SCAN", "program": "dft", "energy_above_hull_meV_per_atom": 160, "magnetic_order": "none"}, "notes_on_the_results": {"notes": ["The plasma frequency is 3.03 eV in the ab plane and 4.84 along c, with a root mean square of 3.74. On their own k-mesh, these sums have 0.67 states per eV and atom at the Fermi level.", "The resistivity times λ is 24.8 × 10⁻¹⁶ Ω m² in the ab plane and 9.57 along c, with a harmonic mean of 16.2.", "The remaining notes are on the crystal's structure and ground state.", "Started from a learned potential's guess instead, DFT relaxes the crystal into another form, with space group P-62m and 25.42 Å³ per atom, which is 17 meV per atom lower, and which the energy above the hull doesn't count."]}, "run_times": {"this_property": ["r²SCAN single point with band energies, 2 runs (8 atoms, 270 k-points): 27 s (bands at 56 k-points) and 36 s (bands at 108 k-points) on 4 vCPUs (AMD EPYC).", "r²SCAN single point with band energies, 5 runs (8 atoms, 270 k-points): from 11 s (bands at 240 k-points) to 23 s (bands at 612 k-points) on 16 vCPUs (AMD EPYC), summing to 1.7 min.", "BoltzTraP2, band interpolation and Boltzmann transport, 4 runs (8 atoms): from 5 s (7 bands, 56 irreducible k-points) to 10 s (8 bands, 612 irreducible k-points) on 4 vCPUs (AMD EPYC), summing to 27 s.", "Together these used 33 vCPU-minutes."]}}